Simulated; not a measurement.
{"formula": "Fr2AgInBr6", "space_group": "Fm-3m", "property": "effective masses", "method": {"name": "r²SCAN+rVV10 without spin–orbit coupling or phonons, as the bare bands' conductivity masses, averaged over each edge's carriers at 300 K", "program": "The DFT code and BoltzTraP2 26.3.1"}, "notes": ["The distance to the next band is the least at one k-point, among the states within 0.1 eV of the edge.", "Spin–orbit coupling on its heavy atoms can change the masses markedly.", "Spin–orbit coupling splits a degenerate valence top, and in our tests on nine cubic crystals made the holes' density-of-states mass 1.8 times lighter.", "The remaining notes are on the crystal's structure and ground state.", "Nearly all the compounds of Fr from which the hull is built are copies of like elements' compounds, so a missing competing phase is likelier than usual.", "r²SCAN+rVV10 puts Cu's and Ag's filled d levels too high, so such a compound's gap is typically 1 to 2 eV too narrow, and can close."], "caution": "Some of these results are doubtful; see the notes after them.", "values": {"electron_mass_mₑ": 0.21, "electron_density_of_states_mass_mₑ": 0.21, "effective_density_of_conduction_states_at_300_K_per_cm3": 2.4e+18, "conduction_bottom_at": "Γ", "distance_to_the_next_conduction_band_eV": 4.08, "hole_mass_mₑ": 0.66, "hole_density_of_states_mass_mₑ": 4.0, "effective_density_of_valence_states_at_300_K_per_cm3": 2e+20, "valence_top_at": "Γ", "distance_to_the_next_valence_band_eV": 0.0}, "structure": {"cell": {"a": 11.006}, "sites": [["Fr", "8c", 0.25, 0.25, 0.25], ["Ag", "4a", 0, 0, 0], ["In", "4b", 0.5, 0.5, 0.5], ["Br", "24e", 0.2554, 0, 0]], "relaxed_in": "r²SCAN+rVV10", "starting_structure": "a guess, made by putting other elements into another crystal's structure, with its cell estimated from like compounds, by learned potentials and a fit to DFT's volumes"}, "ground_state": {"method": "r²SCAN+rVV10", "program": "dft", "energy_above_hull_meV_per_atom": 0, "magnetic_order": "none"}, "notes_on_the_results": {"notes": ["Two bands meet at the valence top, to within 5 meV.", "The gap of these bands, 0.71 eV, is well under HSE06's with spin–orbit coupling, 1.27, so a light band's mass is probably too light."], "on_the_method": {"known_error": "These bands' gap is far from HSE06's, which our tests don't cover, and a light band's mass can then be off by a factor of two or more."}}, "run_times": {"this_property": ["r²SCAN+rVV10 single point with band energies, 2 runs (10 atoms, 4×4×4 k-mesh): 14 s (bands at 1 k-point) and 38 s (bands at 16 k-points) on 4 vCPUs (Intel Xeon).", "r²SCAN+rVV10 single point with band energies, 5 runs (10 atoms, 4×4×4 k-mesh): from 10 s (bands at 138 k-points) to 41 s (bands at 320 k-points) on 16 vCPUs, summing to 1.7 min.", "BoltzTraP2, band interpolation and Boltzmann transport (10 atoms, 3 bands, 278 irreducible k-points): 6 s on 4 vCPUs (Intel Xeon).", "Together these used 31 vCPU-minutes."]}}